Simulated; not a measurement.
{"formula": "Ca2GeP2", "space_group": "P2_1/c", "property": "band gap", "method": {"name": "HSE06, without phonons or spin–orbit coupling, but for the values that name the coupling", "program": "dft", "known_error": "In our tests on 27 semiconductors to which it gave under 1 eV, HSE06 missed the measured gap by 0.2 eV on average."}, "notes": ["HSE06's band edges were sought on its k-mesh, at points where the ground state's bands lie at or near their edges, and where its own levels pointed to a narrower gap. So a place that symmetry doesn't fix is usually taken from those bands, and is only rough.", "Coordinates of k are in the reciprocal axes of the conventional cell."], "values": {"band_gap_eV": 0.97, "gap_type": "indirect", "valence_top_at": "zone-boundary point k = (0, 0.5, 0)", "conduction_bottom_at": "near k = (0.19, 0, 0.4)", "least_direct_gap_eV": 1.18, "least_direct_gap_at": "near k = (0.32, 0, −0.22)", "band_gap_with_spin_orbit_eV": 0.97}, "structure": {"cell": {"a": 7.909, "b": 8.631, "c": 6.909, "beta": 105.41}, "sites": [["Ca", "4e", 0.0033, 0.1327, 0.2544], ["Ca", "4e", 0.4636, 0.6641, 0.0975], ["Ge", "4e", 0.3517, 0.0461, 0.9842], ["P", "4e", 0.2237, 0.6113, 0.6703], ["P", "4e", 0.2432, 0.1148, 0.6565]], "relaxed_in": "r²SCAN", "starting_structure": "a guess, made by putting other elements into another crystal's structure, and relaxing or resizing it with learned potentials"}, "ground_state": {"method": "r²SCAN", "program": "dft", "energy_above_hull_meV_per_atom": 60, "band_gap_eV": 0.7, "magnetic_order": "none"}, "notes_on_the_results": {"notes": ["Spin–orbit coupling doesn't change the gap in r²SCAN on this structure, and so is taken not to change HSE06's."]}, "run_times": {"this_property": ["HSE06 single point with band energies (20 atoms, 36 k-points, bands at 7 k-points): 56 s on 32 vCPUs (AMD EPYC).", "r²SCAN+SOC single point with band energies (20 atoms, 36 k-points, with a search for the band edges over many further k-points): 27 s on 16 vCPUs (AMD EPYC).", "Together these used 37 vCPU-minutes.", "Of these, the runs added for a study of the band edges with spin–orbit coupling (methods run: r²SCAN+SOC) used 7.2 vCPU-minutes.", "A calculation may also rest on runs that weren't added for it."]}}